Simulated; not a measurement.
{"reaction": "Ti(C2H5)2F2 + Zn(C2H5)2 → Ti(C2H5)3F + Zn(C2H5)F", "what": "Exchange of ligands in the gas: F on Ti changes places with C2H5 on the Zn of Zn(C2H5)2.", "about": "One reaction of two uncharged molecules in the gas. The first is a precursor for atomic layer or chemical vapour deposition, a fragment of one or the product of its earlier exchanges, and the other a co-reactant, etchant, by-product or radical that it may meet. Such reactions run where doses overlap, and are only analogues of those on a surface. The reaction was listed by rule, so the same pair may react faster in another way, and its molecules may never have been made. Each is taken as a monomer, though some, such as BH3 and many of Al's, dimerise. Formulas show which atoms are joined, and no multiple bonds.", "method": {"program": "PySCF 2.15.1, in Gaussian basis sets with density fitting. Elements beyond Kr have scalar-relativistic core potentials, and lighter ones no relativity.", "search": "The learned potential OrbMol-v2 searched each molecule's shapes, conformers and spins. It sought the path from random guesses with the bonds half made, and by drawing the free molecules together, and followed each saddle down on both sides. Isomers of one complex are taken to interconvert freely.", "structures": "The lowest few forms of each molecule and the lowest path's saddles were relaxed in ωB97X-D3(BJ), in def2-TZVP with def2-SVP on C and H. So were that path's intermediates, and the reactants' complex and the deepest one where the potential binds them by over 34 kJ/mol, in one whole spin. That functional also gave the harmonic vibrations (by finite differences), the dipoles, the Mayer bond orders and the Hirshfeld charges, whose free atoms are spherical, spin-restricted Hartree–Fock ones.", "energies": "Single points on those structures in def2-TZVPD, with no counterpoise correction. ωB97M-V is the main method, and each molecule has the spin that is lowest in it. Open shells are unrestricted, and so is a singlet saddle, pair's complex or molecule with a partly filled d shell, where ωB97X-D3(BJ) finds that lower. Those states were tested for stability only in that functional, from which the others start. The d⁰ molecules of Cr, Ru and Os were tested too, unless a doubt says otherwise, but are taken as open shells only where all four functionals prefer that by 8 kJ/mol or more, since exact exchange favours it. Other singlet molecules are restricted and untested. r²SCAN has no exact exchange, and usually puts barriers too low. Spin–orbit coupling is left out, but for the levels of free O, OH and halogen atoms, which are from separate first-order PBE0 runs in our DFT code.", "CCSD(T)": "On restricted Hartree–Fock orbitals with a frozen core, in def2-TZVPP, plus MP2's change on going to def2-QZVPP. It isn't extrapolated to a complete basis. Transition metals' outer s and p shells, and the d shells of Ga to Br and In to I, are correlated in these valence bases with no counterpoise correction, which overbinds their saddles and complexes (by up to 26 kJ/mol, or 39%, in a few tests in MP2).", "thermal_terms": "Ideal gases at 1 bar, of rigid rotors with unscaled harmonic vibrations, each in one conformer. The entropy of modes under about 100 cm⁻¹ is damped by Grimme's formula. All the methods share these terms.", "rates": "Transition-state theory from the free reactants over each saddle, with Eckart's tunnelling. That is in series with their meeting, as hard spheres 5 Å across, and with the products' parting, by detailed balance with such a meeting (or for a single product, with its falling apart at kT/h). They're forward rates, in the limit of high pressure, with any complex in a steady state. An error of 10 kJ/mol changes one eightfold at 300 °C. The shared entropies' error can be tenfold too, and isn't in the spread."}, "known_errors": ["Against measurements on small molecules, ωB97M-V missed three of our five marks. Its reaction enthalpies are off by 7 kJ/mol on average (8%) in 27 cases with no transition metal, which passed, and by 20 (24%) in 14 with one, which missed. Its 16 rates of abstraction are off threefold on average, which passed. Its 12 other rates are off twentyfold, and their changes between like cases by 106%, which missed. The worst are its only two of transition metals: Ti(NMe2)4 with NH3 is ten million times too slow, for no known reason, and Fe(CO)4 with H2, which changes spin, 20,000 times too fast. Its 20 activation energies are off by 7 kJ/mol (42%), which missed. In that order CCSD(T), which lacks that Ti case, is off by 6%, 16%, elevenfold, eightfold and 21%. Four more cases have no calculated rate. Nearly all the rates are of silanes and germanes, and none is of Mo, W, Ru, Rh or Ir, nor of an exchange between centres, a silylation, an addition to an oxo or a transfer of O.", "In 47 random cases with a rate, most of them small, a separate search from other random starts gave one over ten times higher in 1 (2%), by 300,000 times, and over ten times lower in 2.", "DFT refines only the potential's lowest saddle for a stage, unless that fails. "], "molecules": {"Ti(C2H5)2F2": {"spin": "singlet", "reacting_bonds": ["Ti–F 1.77 Å, order 0.94"], "dipole_D": 2.16, "symmetry_number": 2}, "Zn(C2H5)2": {"spin": "singlet", "reacting_bonds": ["Zn–C 1.96 Å, order 0.97"], "charges_e": ["Zn +0.48"], "dipole_D": 0.13, "symmetry_number": 2}, "Ti(C2H5)3F": {"spin": "singlet", "reacting_bonds": ["Ti–C 2.06 Å, order 1.04"], "dipole_D": 1.81, "symmetry_number": 1}, "Zn(C2H5)F": {"spin": "singlet", "reacting_bonds": ["Zn–F 1.76 Å, order 0.79"], "charges_e": ["Zn +0.56"], "dipole_D": 2.9, "symmetry_number": 1}}, "reaction_enthalpy_at_298_K_kJ_mol": {"ωB97M-V": 107.3, "PW6B95-D3(BJ)": 104.8, "PBE0-D3(BJ)": 106.6, "r²SCAN-D4": 109.0, "CCSD(T)": 111.3, "range": "6.5 kJ/mol, 6% of their mean size", "signs": "agree"}, "of_which_zero_point_kJ_mol": -3.3, "reaction_entropy_at_298_K_J_mol_K": 1.6, "ωB97M-V_reaction_free_energy_at_1_bar_kJ_mol": {"100 °C": 106.8, "200 °C": 106.8, "300 °C": 106.7, "400 °C": 106.6}, "paths": [{"whole_spin": "singlet", "tries": 76, "path": "The lowest found. A lower one may exist.", "stages": [{"no_barrier": "On the potential the free products can fall together into the reactants' complex with no barrier. ωB97X-D3(BJ) single points at 22 places on that approach, from +4 to -135 kJ/mol over those molecules in their lowest spins, show none over 4 kJ/mol, though one between two of them wouldn't show, and that functional and basis tend to bind more than ωB97M-V does."}], "lowest_complexes_found": [{"what": "the reactants' complex", "enthalpy_over_the_free_reactants_at_298_K_kJ_mol": {"ωB97M-V": -21.6, "PW6B95-D3(BJ)": -25.2, "PBE0-D3(BJ)": -18.4, "r²SCAN-D4": -22.6, "range": "6.8 kJ/mol, 31% of their mean size", "signs": "agree"}, "entropy_at_298_K_J_mol_K": -177.2, "parting": ["Ti–F 1.78 Å, order 0.88", "Zn–C 1.96 Å, order 0.94"], "forming": ["Ti–C 3.39 Å, order 0.04", "Zn–F 2.81 Å, order 0.04"], "charge_on_the_first_reactants_atoms_e": -0.01}]}], "rates": {"no_saddle": "The methods enter only by the reaction's free energy, so their agreement says nothing of the rate's error.", "°C": [100, 200, 300, 400], "log10_rate_constant_cm3_per_molecule_and_s": {"ωB97M-V": [-24.5, -21.3, -19.2, -17.7], "PW6B95-D3(BJ)": [-24.2, -21.0, -19.0, -17.5], "PBE0-D3(BJ)": [-24.4, -21.2, -19.1, -17.6], "r²SCAN-D4": [-24.7, -21.5, -19.3, -17.8], "CCSD(T)": [-25.1, -21.7, -19.6, -18.0], "range": [0.9, 0.7, 0.6, 0.5]}, "ωB97M-V_log10_chance_per_collision": [-15.0, -11.8, -9.7, -8.3], "ωB97M-V_limited_at_300_°C_by": "the products' parting, so this is only a ceiling, and the need to line up can make the real rate far lower"}, "run_times": ["search over shapes, conformers and spins, with the learned potential OrbMol-v2, 4 runs (9 to 23 atoms): 17 to 74 s each on 4 vCPUs (AMD EPYC, Intel Xeon).", "ωB97X-D3(BJ) relaxations and vibrations, and single points in four functionals, in PySCF, 3 runs (15 to 23 atoms): 303 to 1,083 s each on 8 vCPUs (AMD EPYC, Intel Xeon).", "ωB97X-D3(BJ) relaxations and vibrations, and single points in four functionals, in PySCF (9 atoms): 162 s on 4 vCPUs (AMD EPYC).", "search for a reaction's path, with the learned potential OrbMol-v2 (32 atoms): 1,249 s on 16 vCPUs (AMD EPYC).", "ωB97X-D3(BJ) single points along a path, in PySCF (32 atoms): 1,496 s on 16 vCPUs (AMD EPYC).", "ωB97X-D3(BJ) relaxation of a complex, its vibrations, and single points in four functionals, in PySCF (32 atoms): 5,613 s on 16 vCPUs (AMD EPYC).", "CCSD(T) in a triple-zeta basis, and MP2 in that and a quadruple-zeta one, in PySCF, 2 runs (17 to 23 atoms): 5,773 to 6,070 s each on 32 vCPUs (AMD EPYC, Intel Xeon).", "CCSD(T) in a triple-zeta basis, and MP2 in that and a quadruple-zeta one, in PySCF (15 atoms): 1,568 s on 16 vCPUs (AMD EPYC).", "CCSD(T) in a triple-zeta basis, and MP2 in that and a quadruple-zeta one, in PySCF (9 atoms): 430 s on 8 vCPUs (AMD EPYC)."]}